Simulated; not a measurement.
{"formula": "IrPt5", "space_group": "Cmmm", "property": "orbital make-up of the electronic states", "method": {"name": "r²SCAN, with Löwdin's projections of the states", "program": "our DFT code", "known_error": "In our tests on 61 crystals, our DFT code and VASP agreed within 0.05 eV on a centre and 1 point on a share nine times in ten, but another choice of orbitals often changes a share by 10 to 60% of itself, and typically moves a centre by 0.1 eV, or by 0.3 for an early metal's d and 0.7 for a metal's p."}, "notes": ["Our DFT code projects the states on free atoms' orbitals, made orthogonal by Löwdin's method, and our own script averages over energy, so counts and shares are approximate.", "A shell's centre is the mean energy of the middle 80% of its filled states, over all its element's atoms, and its marks are the means around their 10% and 90% points. Its count includes its share of the bonds, so a formally empty shell has one too.", "Energies are from the Fermi level, and states are counted down to −12 eV. A shell may have gaps between its marks, so its centre is a mean and needn't be a level. Weight in a distant band can pull a mark far out, and the centre too.", "Densities of states are of both spins, and are converged to about 5%, except beside narrow peaks and in dips. Those at the Fermi level are averaged over about 0.1 eV, so beside a steep edge they take in its tail.", "The rest of the states lies in shells that aren't named, such as most elements' outer s, or in no orbital, as between the atoms. Most metals' empty p shells aren't projected on, so their neighbours' counts and shares take in part of that weight.", "These states are calculated without spin–orbit coupling, which would split Ir 5d and Pt 5d."], "structure": {"cell": {"a": 3.919, "b": 11.806, "c": 3.917}, "sites": [["Ir", "2a", 0, 0, 0], ["Pt", "2c", 0.5, 0, 0.5], ["Pt", "4i", 0, 0.3344, 0], ["Pt", "4j", 0, 0.1638, 0.5]], "relaxed_in": "r²SCAN", "starting_structure": "a guess, made by putting other elements into a known structure and scaling its cell"}, "values": {"filled_shells": {"Ir 5d": {"electrons_per_atom": 7.9, "centre_eV": -3.23, "lower_mark_eV": -6.4, "upper_mark_eV": -0.5}, "Pt 5d": {"electrons_per_atom": 8.9, "centre_eV": -3.65, "lower_mark_eV": -6.4, "upper_mark_eV": -0.8}}, "states_at_the_fermi_level_per_eV_per_atom": 1.62, "mean_states_per_eV_per_atom_in_ranges_from_the_fermi_level": {"−1.5 to 0 eV": 1.18, "−0.3 to 0 eV": 1.56, "0 to 0.3 eV": 1.51, "0 to 1.5 eV": 0.67}, "shares_at_the_fermi_level_percent": {"Pt 5d": 74, "Ir 5d": 22, "the rest": 4}, "states_at_the_fermi_level_per_eV_per_atom_of_its_element": {"Ir 5d": 2.17, "Pt 5d": 1.44}}, "ground_state": {"method": "r²SCAN", "program": "our DFT code", "energy_above_hull_meV_per_atom": 55, "magnetic_order": "none"}, "notes_on_the_results": {"notes": ["Within 1.5 eV of the Fermi level the density of states, per eV and atom and averaged over about 0.1 eV, is highest (1.62) at the Fermi level. Within 1.5 eV of the Fermi level it is lowest (0.28) at +1.30 eV."]}, "run_times": {"this_property": ["Our DFT code, r²SCAN single point with density of states (6 atoms, 900 k-points, 5,508-point k-mesh for the density of states): 24 s on 16 vCPUs (AMD EPYC)."]}}